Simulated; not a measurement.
{"material": "R-3m Sb(0001) on Fm-3m K₂Se(110)", "family": "metals on semiconductors and insulators", "design": {"substrate": "K2Se", "film": "Sb", "fit": 1}, "method": "One abrupt interface between two stoichiometric slabs in vacuum, at 0 K, with the film strained to the substrate. Indices are on the axes of each space group's standard setting. Each crystal was relaxed beforehand in r²SCAN+rVV10 in VASP. The learned potential PET-MAD ranked its faces and endings, and with D3 chose the arrangement, and but for magnetic metals and some other magnets set the film's thinning and inner displacements and each slab's far face, which DFT holds as they are. r²SCAN+rVV10 in our DFT code (PAW, 480 eV, dipole correction) relaxed up to 6 Å on each side of the interface, and the same atoms of each slab alone, for up to three pairs of endings. The values are those of the pair with the highest work of separation less the cost of its two cuts, which is the potential's less what the bare slabs gain in DFT. Band edges are those of the unstrained bulk crystals in HSE06, plus any spin–orbit shift from r²SCAN in VASP, lined up by the atoms' potentials in each slab's middle, and followed to the interface along any field there.", "check_against_measurements": {"summary": "The barriers were compared with published measurements on 249 pairs, whatever face was measured and with a pair's two barriers related by its measured gap, and were 0.45 eV off for electrons and 0.53 for holes (root mean square), with the largest misses on wide gaps. Their differences between two substrates under one metal beat predicting none, though for electrons only narrowly without the gaps of over 5 eV, but those between two metals on one substrate didn't: they were 0.44 eV off against 0.38, though 70% of those measured at 0.2 eV or more had the right sign. The works were compared with those of 62 pairs, mostly from liquid drops on ceramics or glass and then raised by 28% (the median by which the solid metals' calculated surface energies exceed their liquids' measured surface tensions), and were 0.76 J/m² too high on average, most of all on nitrides, SiC and diamond, and their differences were worse than predicting none (1.04 against 0.54 J/m²). The dipole is unchecked. Where two metals' barriers were calculated to differ by 0.65 eV or more, the measured difference was typically a third of that, so a ranking of metals is the calculation's, and may not hold in real contacts. The 25 electron barriers that were calculated at 0.6 eV or less, with 1.5 eV or more for holes, were 0.5 eV too low on average. About a fifth of the library was added after this comparison: most of its magnets, ordered alloys and semimetals, every crystal of over 24 atoms, and those with Pr, Nd or a noble gas. Eleven electron barriers with those metals, seven of them Cr's, were then 0.77 eV off, or 0.43 without Cr on BN, which was 2.2 eV too low. Three more were stopped unfinished.", "properties": {"electron barrier": {"bar": "missed, with an error in a change of substrate of 0.63 eV, against a bar of 0.40 and 1.31 for predicting no change", "least_change_taken_as_resolved": "0.65 eV"}, "hole barrier": {"bar": "missed, with an error in a change of substrate of 0.80 eV, against a bar of 0.40 and 1.71 for predicting no change", "least_change_taken_as_resolved": "0.8 eV"}}, "failed": {"a barrier's change between two metals on one substrate": "an error of 0.44 eV, against a bar of 0.40 and 0.38 for predicting no change", "work of separation": "an error in a change of 1.04 J/m², against a bar of 0.45 and 0.54 for predicting no change"}}, "known_limit": "Against measurements of liquid metals on crystals with a gap, this method's works of separation did worse than predicting no change. They are those of ideal, clean faces, and can be many times the measured ones, above all on diamond, SiC and nitrides. Our DFT code often warns that a k-mesh, which is shifted off Γ, lacks the crystal's symmetry. For 107 bulk crystals with that warning, the HSE06 gaps were within 0.1 eV of VASP's. Its effect on the slabs is untested.", "warnings": ["Nothing tests how far the two crystals would react in time, or whether this interface could be grown. Other faces, endings or oxygen contents can give very different values."], "caution": "Some of these results are doubtful; see the notes after them.", "substrate": {"formula": "K2Se", "space_group": "Fm-3m", "lattice_lengths_A": [7.636, 7.636, 7.636], "face": "(110)", "cells_in_the_ending": 1, "outer_planes_before_relaxing": "K₂Se, K₂Se at 2.7 Å", "on_the_relaxed_bare_face": "each element's outermost atom lies at a depth of 0.0 Å for K and 0.1 Å for Se", "hse06_gap_eV": 2.96, "r2scan_rvv10_gap_without_spin_orbit_coupling_eV": 2.48, "spin_orbit_coupling_included": true, "bare_ionisation_energy_eV": 4.54, "bare_electron_affinity_eV": 1.58}, "film": {"formula": "Sb", "space_group": "R-3m", "lattice_lengths_A": [4.33, 4.33, 11.337], "face": "(0001)", "cells_in_the_ending": 1, "outer_planes_before_relaxing": "Sb, Sb at 1.5 Å", "note": "The lattice lengths are the unstrained crystal's, and the bare levels the strained film's.", "bare_work_function_eV": 4.38}, "fit": "10 cells of Sb(0001) on 4 of K₂Se(110), with [10-10] along [001], in 164.9 Å² and 164 atoms; the film is strained by +1.8% and −0.2% in the plane and −1.1% along its normal", "values": {"electron_barrier_eV": 1.38, "hole_barrier_eV": 1.58, "work_of_separation_J_per_m2": 0.35, "shortest_distance_across_A": 3.06, "interface_dipole_eV": 1.42}, "standard_errors": {}, "definitions": {"electron_barrier_eV": "The substrate's conduction edge less the Fermi level.", "hole_barrier_eV": "The Fermi level less the substrate's valence edge.", "work_of_separation_J_per_m2": "The energy to part the interface into two relaxed slabs, with the film still strained.", "shortest_distance_across_A": "The shortest distance between an atom of the substrate and one of the film.", "interface_dipole_eV": "How far joining raises the film's levels against the substrate's, from where a common vacuum level puts them."}, "search": ["the learned potential PET-MAD, with D3's dispersion, relaxed 32 placings, and has a work of separation of 0.43 J/m² for this one", "K₂Se ends, before relaxing and in one cell of its face, in K₂Se, K₂Se at 2.7 Å", "Sb ends, before relaxing and in one cell of its face, in Sb, Sb at 1.5 Å"], "other_endings": [], "bonding": "shortest distance across 3.06 Å (Sb–Se, the film's atom first); contacts within 1.17 times their covalent radii and 0.7 Å of both atoms' shortest: Sb–K 8.5 per nm² at 3.47–3.92 Å", "structure": {"cell_A": [[0.0, 7.636, 0.0], [-21.598, 0.0, 0.0], [0.0, 0.0, 44.8]], "symbols": "K K Se K K Se K K Se K K Se K K Se K K Se K K Se K K Se K K Se K K Se K K Se K K Se K K Se K K Se K K Se K K Se K K Se K K Se K K Se K K Se K K Se K K Se K K Se K K Se K K Se K K Se K K Se K K Se Sb Sb Sb Sb Sb Sb Sb Sb Sb Sb Sb Sb Sb Sb Sb Sb Sb Sb Sb Sb Sb Sb Sb Sb Sb Sb Sb Sb Sb Sb Sb Sb Sb Sb Sb Sb Sb Sb Sb Sb Sb Sb Sb Sb Sb Sb Sb Sb Sb Sb Sb Sb Sb Sb Sb Sb Sb Sb Sb Sb Sb Sb Sb Sb Sb Sb Sb Sb Sb Sb Sb Sb Sb Sb Sb Sb Sb Sb Sb Sb", "substrate_atoms": 84, "positions_from_the_learned_potential_A": [[-13.5, 1.77, 6.51], [-13.5, 5.87, 6.5], [-10.81, 7.63, 6.64], [-10.8, 5.72, 9.22], [-16.2, 1.92, 9.22], [-13.51, 3.82, 9.1], [-13.5, 1.91, 11.87], [-13.5, 5.73, 11.87], [-16.2, 0.0, 11.87], [-16.2, 5.73, 14.57], [-10.8, 1.91, 14.57], [-13.5, 3.82, 14.57], [-13.5, 1.91, 17.27], [-13.5, 5.73, 17.27], [-16.2, 0.0, 17.27], [-16.17, 5.7, 19.92], [-16.14, 1.95, 19.92], [-13.49, 3.82, 19.95], [-13.37, 1.92, 22.75], [-13.43, 5.73, 22.61], [-16.07, 0.02, 22.47], [-8.1, 1.77, 6.51], [-8.1, 5.87, 6.5], [-5.41, 7.63, 6.64], [-5.4, 5.72, 9.22], [-10.8, 1.92, 9.22], [-8.11, 3.82, 9.1], [-8.1, 1.91, 11.87], [-8.1, 5.73, 11.87], [-10.8, 0.0, 11.87], [-10.8, 5.73, 14.57], [-5.4, 1.91, 14.57], [-8.1, 3.82, 14.57], [-8.1, 1.91, 17.27], [-8.1, 5.73, 17.27], [-10.8, 0.0, 17.27], [-10.79, 5.71, 19.92], [-10.79, 1.93, 19.92], [-8.11, 3.82, 19.95], [-8.19, 1.92, 22.75], [-8.15, 5.73, 22.61], [-10.78, 0.01, 22.47], [-2.7, 1.77, 6.51], [-2.7, 5.87, 6.5], [-0.01, 7.63, 6.64], [-0.0, 5.72, 9.22], [-5.4, 1.92, 9.22], [-2.71, 3.82, 9.1], [-2.7, 1.91, 11.87], [-2.7, 5.73, 11.87], [-5.4, 0.0, 11.87], [-5.4, 5.73, 14.57], [-0.0, 1.91, 14.57], [-2.7, 3.82, 14.57], [-2.7, 1.91, 17.27], [-2.7, 5.73, 17.27], [-5.4, 0.0, 17.27], [-5.42, 5.69, 19.92], [-5.45, 1.95, 19.92], [-2.7, 3.82, 20.02], [-2.83, 1.84, 22.68], [-2.8, 5.76, 22.73], [-5.52, 0.02, 22.46], [-18.9, 1.77, 6.51], [-18.9, 5.87, 6.5], [-16.21, 7.63, 6.64], [-16.2, 5.72, 9.22], [-0.0, 1.92, 9.22], [-18.91, 3.82, 9.1], [-18.9, 1.91, 11.87], [-18.9, 5.73, 11.87], [0.0, 0.0, 11.87], [0.0, 5.73, 14.57], [-16.2, 1.91, 14.57], [-18.9, 3.82, 14.57], [-18.9, 1.91, 17.27], [-18.9, 5.73, 17.27], [0.0, 0.0, 17.27], [-21.6, 5.68, 19.96], [-21.6, 1.95, 19.96], [-18.9, 3.82, 20.02], [-18.76, 1.84, 22.68], [-18.8, 5.76, 22.74], [-0.0, 7.63, 22.58], [-17.25, 2.29, 38.3], [-19.41, 3.57, 36.81], [-17.25, 4.87, 34.5], [-19.41, 6.16, 33.03], [-19.41, 3.61, 30.79], [-17.29, 4.9, 29.29], [-17.22, 2.37, 27.02], [-19.42, 3.71, 25.65], [-21.57, 2.29, 38.3], [-2.13, 3.57, 36.81], [-21.57, 4.87, 34.5], [-2.13, 6.16, 33.03], [-2.13, 3.61, 30.79], [-21.57, 4.9, 29.27], [-21.57, 2.4, 27.09], [-2.11, 3.7, 25.64], [-19.41, 6.1, 38.3], [-21.57, 7.39, 36.81], [-19.41, 1.06, 34.5], [-21.57, 2.34, 33.03], [-21.57, 7.43, 30.79], [-19.41, 1.08, 29.32], [-19.37, 6.21, 27.11], [-21.57, 7.49, 25.49], [-4.29, 2.29, 38.3], [-6.45, 3.57, 36.81], [-4.29, 4.87, 34.5], [-6.45, 6.16, 33.03], [-6.45, 3.61, 30.79], [-4.26, 4.9, 29.29], [-4.32, 2.37, 27.02], [-6.44, 3.71, 25.53], [-2.13, 6.1, 38.3], [-4.29, 7.39, 36.81], [-2.13, 1.06, 34.5], [-4.29, 2.34, 33.03], [-4.29, 7.43, 30.79], [-2.13, 1.09, 29.32], [-2.16, 6.22, 27.09], [-4.33, 7.47, 25.48], [-8.61, 2.29, 38.3], [-10.77, 3.57, 36.81], [-8.61, 4.87, 34.5], [-10.77, 6.16, 33.03], [-10.77, 3.61, 30.79], [-8.6, 4.89, 29.32], [-8.62, 2.4, 26.99], [-10.77, 3.71, 25.48], [-6.45, 6.1, 38.3], [-8.61, 7.39, 36.81], [-6.45, 1.06, 34.5], [-8.61, 2.34, 33.03], [-8.61, 7.43, 30.79], [-6.45, 1.08, 29.31], [-6.45, 6.21, 27.06], [-8.63, 7.45, 25.58], [-12.93, 2.29, 38.3], [-15.09, 3.57, 36.81], [-12.93, 4.87, 34.5], [-15.09, 6.16, 33.03], [-15.09, 3.61, 30.79], [-12.95, 4.9, 29.32], [-12.92, 2.4, 27.0], [-15.1, 3.71, 25.53], [-10.77, 6.1, 38.3], [-12.93, 7.39, 36.81], [-10.77, 1.06, 34.5], [-12.93, 2.34, 33.03], [-12.93, 7.43, 30.79], [-10.77, 1.08, 29.31], [-10.77, 6.19, 27.06], [-12.92, 7.46, 25.59], [-15.09, 6.1, 38.3], [-17.25, 7.39, 36.81], [-15.09, 1.06, 34.5], [-17.25, 2.34, 33.03], [-17.25, 7.43, 30.79], [-15.09, 1.09, 29.31], [-15.09, 6.21, 27.06], [-17.21, 7.47, 25.48]], "relaxed_positions_A": [[-13.5, 1.77, 6.51], [-13.5, 5.87, 6.5], [-10.81, 7.63, 6.64], [-10.8, 5.72, 9.22], [-16.2, 1.92, 9.22], [-13.51, 3.82, 9.1], [-13.5, 1.91, 11.87], [-13.5, 5.73, 11.87], [-16.2, 0.0, 11.87], [-16.2, 5.73, 14.57], [-10.8, 1.91, 14.57], [-13.5, 3.82, 14.57], [-13.5, 1.91, 17.27], [-13.5, 5.73, 17.27], [-16.2, 0.0, 17.27], [-16.18, 5.7, 19.94], [-16.17, 1.94, 19.94], [-13.5, 3.81, 19.98], [-13.41, 1.89, 22.72], [-13.45, 5.72, 22.66], [-16.12, 0.0, 22.56], [-8.1, 1.77, 6.51], [-8.1, 5.87, 6.5], [-5.41, 7.63, 6.64], [-5.4, 5.72, 9.22], [-10.8, 1.92, 9.22], [-8.11, 3.82, 9.1], [-8.1, 1.91, 11.87], [-8.1, 5.73, 11.87], [-10.8, 0.0, 11.87], [-10.8, 5.73, 14.57], [-5.4, 1.91, 14.57], [-8.1, 3.82, 14.57], [-8.1, 1.91, 17.27], [-8.1, 5.73, 17.27], [-10.8, 0.0, 17.27], [-10.8, 5.71, 19.92], [-10.8, 1.93, 19.93], [-8.1, 3.81, 19.98], [-8.18, 1.89, 22.73], [-8.14, 5.72, 22.66], [-10.79, -0.0, 22.5], [-2.7, 1.77, 6.51], [-2.7, 5.87, 6.5], [-0.01, 7.63, 6.64], [-0.0, 5.72, 9.22], [-5.4, 1.92, 9.22], [-2.71, 3.82, 9.1], [-2.7, 1.91, 11.87], [-2.7, 5.73, 11.87], [-5.4, 0.0, 11.87], [-5.4, 5.73, 14.57], [0.0, 1.91, 14.57], [-2.7, 3.82, 14.57], [-2.7, 1.91, 17.27], [-2.7, 5.73, 17.27], [-5.4, 0.0, 17.27], [-5.41, 5.7, 19.94], [-5.43, 1.93, 19.94], [-2.72, 3.81, 20.01], [-2.71, 1.83, 22.68], [-2.67, 5.75, 22.7], [-5.47, 0.0, 22.56], [-18.9, 1.77, 6.51], [-18.9, 5.87, 6.5], [-16.21, 7.63, 6.64], [-16.2, 5.72, 9.22], [-0.0, 1.92, 9.22], [-18.91, 3.82, 9.1], [-18.9, 1.91, 11.87], [-18.9, 5.73, 11.87], [0.0, 0.0, 11.87], [0.0, 5.73, 14.57], [-16.2, 1.91, 14.57], [-18.9, 3.82, 14.57], [-18.9, 1.91, 17.27], [-18.9, 5.73, 17.27], [0.0, 0.0, 17.27], [-21.6, 5.67, 19.88], [-21.6, 1.97, 19.88], [-18.88, 3.82, 20.01], [-18.89, 1.83, 22.68], [-18.92, 5.75, 22.71], [-0.0, 7.63, 22.39], [-17.25, 2.31, 38.33], [-19.41, 3.6, 36.85], [-17.25, 4.9, 34.54], [-19.41, 6.19, 33.06], [-19.41, 3.64, 30.82], [-17.28, 4.91, 29.31], [-17.22, 2.38, 27.05], [-19.43, 3.7, 25.71], [-21.57, 2.31, 38.33], [-2.13, 3.6, 36.85], [-21.57, 4.9, 34.54], [-2.13, 6.19, 33.06], [-2.13, 3.64, 30.82], [-21.57, 4.94, 29.26], [-21.57, 2.35, 27.14], [-2.11, 3.7, 25.7], [-19.41, 6.13, 38.33], [-21.57, 7.42, 36.85], [-19.41, 1.08, 34.54], [-21.57, 2.37, 33.06], [-21.57, 7.46, 30.82], [-19.41, 1.11, 29.36], [-19.39, 6.23, 27.16], [-21.57, 7.46, 25.53], [-4.29, 2.31, 38.33], [-6.45, 3.6, 36.85], [-4.29, 4.9, 34.54], [-6.45, 6.19, 33.06], [-6.45, 3.64, 30.82], [-4.26, 4.91, 29.31], [-4.32, 2.38, 27.05], [-6.45, 3.71, 25.57], [-2.13, 6.13, 38.33], [-4.29, 7.42, 36.85], [-2.13, 1.08, 34.54], [-4.29, 2.37, 33.06], [-4.29, 7.46, 30.82], [-2.13, 1.11, 29.36], [-2.15, 6.24, 27.15], [-4.37, 7.49, 25.42], [-8.61, 2.31, 38.33], [-10.77, 3.6, 36.85], [-8.61, 4.9, 34.54], [-10.77, 6.19, 33.06], [-10.77, 3.64, 30.82], [-8.6, 4.91, 29.34], [-8.62, 2.42, 27.05], [-10.77, 3.7, 25.52], [-6.45, 6.13, 38.33], [-8.61, 7.42, 36.85], [-6.45, 1.08, 34.54], [-8.61, 2.37, 33.06], [-8.61, 7.46, 30.82], [-6.45, 1.11, 29.34], [-6.46, 6.25, 27.06], [-8.65, 7.49, 25.6], [-12.93, 2.31, 38.33], [-15.09, 3.6, 36.85], [-12.93, 4.9, 34.54], [-15.09, 6.19, 33.06], [-15.09, 3.64, 30.82], [-12.94, 4.91, 29.34], [-12.92, 2.42, 27.05], [-15.09, 3.71, 25.57], [-10.77, 6.13, 38.33], [-12.93, 7.42, 36.85], [-10.77, 1.08, 34.54], [-12.93, 2.37, 33.06], [-12.93, 7.46, 30.82], [-10.77, 1.1, 29.34], [-10.77, 6.21, 27.1], [-12.89, 7.49, 25.6], [-15.09, 6.13, 38.33], [-17.25, 7.42, 36.85], [-15.09, 1.08, 34.54], [-17.25, 2.37, 33.06], [-17.25, 7.46, 30.82], [-15.09, 1.11, 29.34], [-15.09, 6.25, 27.06], [-17.18, 7.49, 25.42]], "largest_force_eV_per_A": 0.028}, "notes_on_the_results": {"warnings": ["Sb has few states at its Fermi level, which its faces, strain or doping can therefore move, and it's calculated without spin–orbit coupling."]}, "run_times": ["structure search with the learned potential PET-MAD and D3 (164 atoms): 192 s on 16 vCPUs (AMD EPYC).", "r²SCAN+rVV10 potentials and edges of a bulk crystal in our DFT code (3 atoms): 5 s on 16 vCPUs (AMD EPYC).", "HSE06 band edges of a bulk crystal in our DFT code (3 atoms): 11 s on 16 vCPUs (AMD EPYC).", "r²SCAN+rVV10 relaxation of a slab in our DFT code, 3 runs (80 to 164 atoms): 122 to 1,778 s each on 16 vCPUs (Intel Xeon).", "r²SCAN+rVV10 single point of a slab in our DFT code (164 atoms): 647 s on 60 vCPUs (AMD EPYC).", "r²SCAN+rVV10 single point of a slab in our DFT code, 2 runs (80 to 84 atoms): 199 to 267 s each on 16 vCPUs (Intel Xeon)."]}